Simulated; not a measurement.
{"series": "Adsorption of compounds of W on a free monolayer of MoS₂", "what_changes": "the ligands", "about": "These values are gathered from the members' own records, and the series may have further members that aren't given here. A pair of members is compared in the methods that have both. The methods disagree on it if two put it in opposite orders, each by more than any stated margin, and it's otherwise too close to tell if one is within that margin. Signs are counted likewise. A percentage is null where the mean size is within the margin. Agreement between methods doesn't show that they're right.", "quantities": [{"quantity": "adsorption energy, in eV", "methods_and_checks": ["Plane-wave PAW DFT, with one adsorbate in a periodic slab's cell. A learned potential proposed the poses, r²SCAN+rVV10 relaxed the best, and the other functionals took its lowest structure, which they relaxed again on metals and left as it was elsewhere, so another form may be lower in them. Each value is for the lowest structure found in which the adsorbate stays whole, counted from the clean slab and the free adsorbate, and is negative for binding. A member that reacted in every start, or in effect in its lowest structure, is missing. Reactions weren't searched for and no barrier was calculated, so a member with no remark on a lower product may be only metastable too. Members can also differ in their cell, as each one's coverage shows, and unlike surfaces in their slab's thickness and in how fully they're ended."], "members": [{"member": "WOCl4", "note": "0.7 per nm²; no bond to the surface; its class is unchecked against measurements", "r²SCAN+rVV10": -0.53, "rev-vdW-DF2": -0.5, "RPBE-D3": -0.63, "HSE06-D3": -0.93, "ωB97M-V": -0.65}, {"member": "WCl5", "note": "0.7 per nm²; no bond to the surface; its class is unchecked against measurements", "r²SCAN+rVV10": -0.47, "rev-vdW-DF2": -0.45, "RPBE-D3": -0.55, "HSE06-D3": -0.8, "ωB97M-V": -0.56}, {"member": "WF6", "note": "0.7 per nm²; no bond to the surface; its class is unchecked against measurements", "r²SCAN+rVV10": -0.29, "rev-vdW-DF2": -0.23, "RPBE-D3": -0.31, "HSE06-D3": -0.44, "ωB97M-V": -0.31}, {"member": "WCl6", "note": "0.7 per nm²; no bond to the surface; its class is unchecked against measurements", "r²SCAN+rVV10": -0.52, "rev-vdW-DF2": -0.5, "RPBE-D3": -0.59, "HSE06-D3": -0.84, "ωB97M-V": -0.59}, {"member": "W(CO)6", "note": "0.7 per nm²; no bond to the surface; its class is unchecked against measurements", "r²SCAN+rVV10": -0.37, "rev-vdW-DF2": -0.33, "RPBE-D3": -0.43, "HSE06-D3": -0.6, "ωB97M-V": -0.45}, {"member": "W(NtBu)2(NMe2)2", "note": "0.7 per nm²; no bond to the surface; its class is unchecked against measurements", "r²SCAN+rVV10": -0.84, "rev-vdW-DF2": -0.81, "RPBE-D3": -0.96, "HSE06-D3": -1.22, "ωB97M-V": -1.03}], "agreement": {"margin": 0.05, "all methods": {"on_each_member's_sign": {"agree": 6, "disagree": 0}, "on_each_pair's_order": {"agree": 12, "disagree": 0, "too_close_to_tell": 3}}, "rev-vdW-DF2 against r²SCAN+rVV10": {"on_each_member's_sign": {"agree": 6, "disagree": 0}, "on_each_pair's_order": {"agree": 12, "disagree": 0, "too_close_to_tell": 3}, "mean_difference": 0.0333, "mean_absolute_difference_as_percent_of_the_mean_size": 6.6, "mean_absolute_difference_in_changes_between_members_as_percent_of_their_mean_size": 7.9}, "RPBE-D3 against r²SCAN+rVV10": {"on_each_member's_sign": {"agree": 6, "disagree": 0}, "on_each_pair's_order": {"agree": 13, "disagree": 0, "too_close_to_tell": 2}, "mean_difference": -0.075, "mean_absolute_difference_as_percent_of_the_mean_size": 14.9, "mean_absolute_difference_in_changes_between_members_as_percent_of_their_mean_size": 19.2}, "HSE06-D3 against r²SCAN+rVV10": {"on_each_member's_sign": {"agree": 6, "disagree": 0}, "on_each_pair's_order": {"agree": 13, "disagree": 0, "too_close_to_tell": 2}, "mean_difference": -0.302, "mean_absolute_difference_as_percent_of_the_mean_size": 59.9, "mean_absolute_difference_in_changes_between_members_as_percent_of_their_mean_size": 52.1}, "ωB97M-V against r²SCAN+rVV10": {"on_each_member's_sign": {"agree": 6, "disagree": 0}, "on_each_pair's_order": {"agree": 13, "disagree": 0, "too_close_to_tell": 2}, "mean_difference": -0.095, "mean_absolute_difference_as_percent_of_the_mean_size": 18.9, "mean_absolute_difference_in_changes_between_members_as_percent_of_their_mean_size": 30.8}}}]}